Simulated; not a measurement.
{"property": "segregation of a dopant, solute or vacancy to a planar fault", "host": "Ge", "host_structure": "diamond-cubic", "fault": "extrinsic stacking fault on (1 1 1)", "guest": "C on a site of Ge, neutral", "series": ["Guests on sites of Ge at the extrinsic stacking fault on (1 1 1) in diamond-cubic Ge"], "definition": "A segregation energy is that of the cell with the guest at a site, less that with it at the reference, 11.1 Å from the fault's middle. A negative one means that the fault binds the guest. The record is for this charge alone, which needn't be the stable one.", "method": "r²SCAN in VASP 6.6.1, with plane waves and PAW, in a fixed periodic cell of 168 sites, in which the faults lie 23 Å apart and the guest 13.9 Å from its images. The learned potential PET-MAD, which knows no charge, relaxed 24 starts, with the guest or its neighbours pushed off each site. r²SCAN relaxed every atom, from each ideal site, shaken and without symmetry. It took the PAW files Ge and C, and our own optimiser moved the atoms. Any Bader charges are critic2's, on VASP's grid, and any moments are within the PAW spheres. The plane waves had a cutoff of 500 eV, with Gaussian smearing of 0.01 eV, and energies are taken to zero width. The k-mesh was 2×2×1, shifted off Γ. Each final structure was run with and without spin, unless it had closed shells and a gap of over 0.4 eV, and the lower state kept. HSE06 and PBEsol repeated the main sites as single points on r²SCAN's structures, at 500 and 500 eV. The structures were scaled by 1.004 for PBEsol, which brings the pure host to that functional's own volume. HSE06 began from r²SCAN's spin, at the one k-point (¼, ¼, ¼) and with a coarser grid for the orbitals, and its energies add r²SCAN's change from those to its own mesh and grid. There is no spin–orbit coupling, and no vibration or temperature. Neighbours are listed out to 3.00 Å, or to 1.22 times the nearest one's distance if that is more. The clean fault's and the perfect crystal's values are from smaller cells, with their own meshes and cutoffs.", "known_errors": "No segregation energy has been checked against a measurement. Wider or longer cells moved ten guests' energies by 0.003 eV (3%) on average, and at most by 0.019. A search with about three times the starts, and harder shakes, changed one of 32 cases drawn at random by over 0.01 eV: an interstitial H, by 0.08. None of those guests had a lone pair. Any checks and tests that are quoted were made in another program, our DFT code, on like cells. On 33 cases in semiconductors, the two programs' segregation energies differed on average by 0.005 eV (2%) in r²SCAN and 0.004 (2%) in HSE06, and at most by 0.04 of 1.5 eV.", "segregation_energy_on_the_site_nearest_the_fault's_middle_eV": {"r2SCAN": 0.003, "HSE06": -0.002, "PBEsol": -0.003}, "agreement": "Every method is within 0.01 of zero.", "lowest_site_near_the_fault": {"height_ang": -5.35, "segregation_energy_eV": {"r2SCAN": -0.007, "HSE06": -0.009, "PBEsol": -0.011}}, "sites": [{"height_ang": -1.23, "segregation_energy_eV": {"r2SCAN": 0.003, "HSE06": -0.002, "PBEsol": -0.003}, "r2SCAN": {"without_the_guest": {"stacking": "cubic", "neighbours_ang": "4 Ge at 2.459"}, "neighbours_ang": "4 Ge at 2.111", "move_off_the_site_ang": 0.0, "bader_charge_e": -1.1, "gap_on_a_mesh_that_misses_the_band_edges_eV": 0.83}}, {"height_ang": -2.05, "segregation_energy_eV": {"r2SCAN": 0.039, "HSE06": 0.029, "PBEsol": 0.025}, "r2SCAN": {"without_the_guest": {"stacking": "hexagonal", "neighbours_ang": "3 Ge at 2.460, 1 Ge at 2.480"}, "neighbours_ang": "3 Ge at 2.108, 1 Ge at 2.139", "move_off_the_site_ang": 0.02, "bader_charge_e": -1.1, "gap_on_a_mesh_that_misses_the_band_edges_eV": 0.84}}, {"height_ang": -4.53, "segregation_energy_eV": {"r2SCAN": 0.047}, "r2SCAN": {"without_the_guest": {"stacking": "hexagonal", "neighbours_ang": "3 Ge at 2.460, 1 Ge at 2.480"}, "neighbours_ang": "3 Ge at 2.108, 1 Ge at 2.139", "move_off_the_site_ang": 0.01, "bader_charge_e": -1.1, "gap_on_a_mesh_that_misses_the_band_edges_eV": 0.81}}, {"height_ang": -5.35, "segregation_energy_eV": {"r2SCAN": -0.007, "HSE06": -0.009, "PBEsol": -0.011}, "r2SCAN": {"without_the_guest": {"stacking": "cubic", "neighbours_ang": "4 Ge at 2.460"}, "neighbours_ang": "4 Ge at 2.111", "move_off_the_site_ang": 0.0, "bader_charge_e": -1.1, "gap_on_a_mesh_that_misses_the_band_edges_eV": 0.82}}, {"height_ang": -8.63, "segregation_energy_eV": {"r2SCAN": -0.006}, "r2SCAN": {"without_the_guest": {"stacking": "cubic", "neighbours_ang": "4 Ge at 2.460"}, "neighbours_ang": "4 Ge at 2.113", "move_off_the_site_ang": 0.0, "bader_charge_e": -1.1, "gap_on_a_mesh_that_misses_the_band_edges_eV": 0.8}}, {"height_ang": -11.09, "role": "the reference", "stands_at_eV": 0.0, "r2SCAN": {"without_the_guest": {"stacking": "cubic", "neighbours_ang": "4 Ge at 2.460"}, "neighbours_ang": "4 Ge at 2.113", "move_off_the_site_ang": 0.0, "bader_charge_e": -1.1, "gap_on_a_mesh_that_misses_the_band_edges_eV": 0.8}}], "change_in_the_fault's_energy_for_each_percent_of_those_sites_mJ_per_m2": {"about": "It's an estimate for dilute guests spread at random, with no segregation. One part sums the energies on the 8 atomic planes of Ge nearest the fault, and is uncertain by about 0.6, from the reference alone. The other is from the clean intrinsic fault's energies in our DFT code under biaxial strains of ±2%, as each per cent changes the lattice by −0.381%, taken as alike along all axes.", "r2SCAN": -1.8, "its_parts": {"from_the_sites": 1.9, "from_the_lattice": -3.7}}, "relaxation_volume_at_the_reference_from_the_cell's_pressure_r2SCAN_ang3": -26.2, "clean_fault_r2SCAN": {"energy_mJ_per_m2": 71.8, "expansion_along_the_normal_ang": 0.043, "volume_for_each_site_ang3": 22.95}, "perfect_crystal_r2SCAN": {"space_group": "Fd-3m (227)", "unstrained_cell_to_which_the_indices_refer": {"a_ang": 5.68, "b_ang": 5.68, "c_ang": 5.68, "alpha": 90.0, "beta": 90.0, "gamma": 90.0}, "bulk_modulus_at_fixed_shape_and_sites_GPa": 73, "unstrained_gap_on_its_own_denser_mesh_eV": 0.37}, "structures_r2SCAN": {"about": "The atoms are those nearest the guest, in Å from it, with z along the fault's normal.", "cell_ang": [[12.049, -6.957, 0.0], [0.0, 13.913, 0.0], [0.0, 0.0, 22.998]], "at_a_height_of_-1.23_ang": ["C 0.000 0.000 0.000", "Ge -1.722 -0.992 -0.705", "Ge 0.001 0.004 2.109", "Ge 0.002 1.991 -0.705", "Ge 1.726 -0.992 -0.706", "Ge 0.001 -2.266 3.185", "Ge -1.964 1.137 3.185", "Ge 1.966 1.137 3.184", "Ge -1.946 -3.398 0.007", "Ge 1.949 -3.398 0.007", "Ge -3.918 0.016 0.007", "Ge 3.919 0.016 0.007", "Ge 1.972 3.388 0.007", "Ge -1.970 3.389 0.007", "Ge -1.945 -1.122 -3.226", "Ge 1.950 -1.121 -3.227", "Ge 0.003 2.251 -3.226", "Ge 0.001 0.002 -4.184"], "at_the_reference": ["C 0.000 0.000 0.000", "Ge -0.001 -0.001 2.111", "Ge 1.726 0.996 -0.703", "Ge -1.727 0.996 -0.704", "Ge 0.000 -1.994 -0.704", "Ge 1.964 -1.135 3.186", "Ge -0.001 2.268 3.186", "Ge -1.948 1.124 -3.199", "Ge 1.950 1.125 -3.199", "Ge -1.966 -1.135 3.185", "Ge 0.001 -2.251 -3.199", "Ge 1.949 3.400 0.006", "Ge -3.919 -0.013 0.006", "Ge 3.920 -0.013 0.006", "Ge -1.971 -3.388 0.006", "Ge -1.950 3.401 0.007", "Ge 1.970 -3.390 0.006"]}, "run_times": ["r²SCAN relaxation of the perfect crystal, in VASP (2 atoms): 169 s on 16 vCPUs (AMD EPYC).", "r²SCAN relaxation of a fault, with single points of it and of the perfect crystal, in VASP (14 atoms): 325 s on 32 vCPUs (AMD EPYC).", "a search of a guest's sites and forms on the learned potential PET-MAD (168 atoms): 83 s on 16 vCPUs (AMD EPYC).", "r²SCAN runs of the wide cell without a guest, in VASP, 2 runs (168 atoms): 744 to 1,621 s each on 32 vCPUs (AMD EPYC).", "r²SCAN relaxation and single point of a guest at one site, in VASP, 6 runs (168 atoms): 2,277 to 3,417 s each on 32 vCPUs (AMD EPYC, Intel Xeon).", "HSE06 single points on r²SCAN's structures, in VASP, 4 runs (168 atoms): 3,083 to 4,300 s each on 32 vCPUs (AMD EPYC).", "PBEsol search for the perfect crystal's volume, in VASP (2 atoms): 15 s on 16 vCPUs (AMD EPYC).", "PBEsol single points on r²SCAN's structures, in VASP, 4 runs (168 atoms): 315 to 400 s each on 32 vCPUs (AMD EPYC, Intel Xeon)."]}